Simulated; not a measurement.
{"property": "local vibrational modes of a defect", "host": "wurtzite AlN", "formula": "AlN", "defect": "an interstitial N", "symbol": "N_i", "charge": "+3", "space_group_of_the_host": "P6_3mc", "series": ["Local modes of an interstitial atom in wurtzite AlN", "Local modes of N_i in wurtzite AlN, by charge", "Local modes of N_i(+3) across hosts"], "method": "Every value is calculated by DFT, and not measured, in the plane-wave PAW program VASP 6.6.1, and is in the meta-GGA r²SCAN unless it's under another method's name. The cell has 72 sites, on the lattice of r²SCAN in our DFT code, with one mean-value k-point, a cutoff of 500 eV and the PAW files Al and N_GW_new. Its charge has a uniform background, and its forces no correction for that. Each run began with a rough one in PBEsol, from neutral atoms, whose mismatch in charge can set off a BRMIX warning there. The form and spin that it starts from were the lowest at this charge in HSE06, in a search of many sites, shapes and spins in our DFT code, on an earlier build, in which this charge is stable for some Fermi levels. That leaves out states whose carrier spreads into the host's bands. Such a search misses a lower form in about 4% of cases. r²SCAN relaxed that start, and moved the light atom (N#1) by ±0.02 Å along three axes. The other force constants began as the perfect supercell's in r²SCAN, with guessed springs for new bonds. Those that a local mode needs were then calculated, by further moves along it, until at least 95% of it lay along calculated moves. That analysis is by our own code. To compare methods, the screened hybrid HSE06 and the GGAs PBEsol and RPBE were each set to relax the defect in that cell, and to move it there along the highest of those modes, up to three (only the highest of a degenerate set), allowing for a small change in their shape. All keep that one lattice. Each method's own would change its values. There is no dispersion term, spin–orbit coupling, temperature or zero-point expansion of the lattice.", "lab_check": "For modes of heavier atoms, r²SCAN passed a check against 45 measured lines in semiconductors, with none in an oxide. It found no mode for one. Its harmonic values of the rest were 2.0% off on average and 9% at worst, and its changes between defects in one host were 8% off, with the right sign in 269 of the 270 that were over 3%. HSE06 was about 2% off, and PBEsol and RPBE 3 to 4% too low. Over both H and heavier atoms, 45 isotope shifts were 4.6% off. Most of the measured lines were read in abstracts, reviews and tables, and no mode in a gap of the host's bands was among them.", "known_error": "In 95 defects in oxides, nitrides and other crystals with wide gaps, a cell of about twice this size changed local modes by 0.5% on average and 2.6% at most, but for one that relaxed otherwise. A 2×2×2 k-mesh changed those of about 120 defects by 0.2% on average and 3% at most. Harder PAW files at 950 eV changed 115 defects' modes by 0.5% on average and 7% at most. Moving every atom changed three defects' by at most 0.2%. A mode near a band's edge can count as local in one cell and not in another, and one can be missed if it's weakly localised, above all in a gap, or if it lies mostly on a displaced neighbour. Under 1,000 cm⁻¹ HSE06's values, which come from its forces, are now and then rough. ", "definitions": "A local mode here lies outside the perfect crystal's phonon bands (over 1% above their top, or in a gap and 2.5% clear of them), and has at least 30% of its kinetic energy on the light atoms and their neighbours. The defect's other atoms may have modes of their own, which are given apart, and only where they were calculated and lie over 2% above the bands. The point group is that of the atoms within about 3 Å of the defect, to 0.05 Å. Modes that it makes degenerate are given as one, at their mean, since the cell's shape and its k-points can split them, and can lower the point group too. Wavenumbers are harmonic unless they're called anharmonic, and are for each element's commonest isotope. Whether a mode shows in infrared absorption or Raman scattering isn't calculated. A light atom's force constants and own wavenumbers are with every other atom held, along its three principal axes, and aren't lines of a spectrum. Its quartiles are those of the wavenumbers among which its kinetic energy along that axis is shared once all atoms move. Inside the host's bands these are rough, since they rest mostly on the perfect crystal's force constants, and are no sharp lines. A small v is a vacancy.", "notes": ["In the search this charge was stable over less than 0.15 eV of Fermi levels in HSE06 and not stable in r²SCAN, so it may not occur in equilibrium."], "structure_in_r²SCAN": {"shape": "One N lies 0.78 Å from a 4-fold site of N, with 1 N at 1.13 Å and 1 Al at 2.28 Å. Of the host's other atoms, these have drawn together: N–Al from 3.08 to 2.16 Å. Of the host's other atoms, these have drawn apart: Al–N from 1.89 to 2.54 Å, Al–N from 1.89 to 2.51 Å and Al–N from 1.90 to 2.80 Å.", "point_group": "Cs", "atoms_Å": {"N#1": "0.000 0.000 0.000", "N#2": "0.854 0.458 0.579", "Al#3": "0.529 0.296 -2.196"}, "largest_force_left_eV/Å": 0.006}, "electrons_in_r²SCAN": {"net_spin_μB": 0, "least_gap_within_one_spin_at_the_k_point_eV": 1.71, "energies_of_other_net_spins_above_it_unrelaxed_eV": {"2 μB": 2.14}}, "top_of_the_host's_phonon_bands_in_r²SCAN": "898 cm⁻¹, from the force constants of a perfect cell of 160 sites. Those lack the long-range field of the longest longitudinal optical waves, which may lie higher, or in a gap. Without that field a gap among the optical bands can also close, and a mode in it then isn't listed.", "local_modes": [{"r²SCAN_wavenumber_cm⁻¹": 2124, "degeneracy": 1, "lies": "136% above the host's phonon bands", "motion": "It mainly stretches N#2–N#1.", "shares_of_its_kinetic_energy": {"N#2": 0.52, "N#1": 0.48}, "moves_for_a_longest_of_1": {"N#1": "-0.72 -0.39 -0.49", "N#2": "0.76 0.41 0.50"}, "changes_of_bonds_with_those_moves": {"N#1–N#2": 1.96, "N#1–Al#3": -0.24}, "direction_of_N#1's_move": "59° from the c axis", "isotopes_in_r²SCAN": [{"change": "¹⁵N in place of ¹⁴N at N#1", "wavenumber_cm⁻¹": 2090, "shift_cm⁻¹": -33.9}, {"change": "¹⁵N in place of ¹⁴N at N#2", "wavenumber_cm⁻¹": 2087, "shift_cm⁻¹": -37.1}], "by_method_cm⁻¹": {"r²SCAN": 2124, "HSE06": 2323, "PBEsol": 2016, "RPBE": 2009}, "methods'_range_as_%_of_their_mean": 14.8}], "light_atoms_in_r²SCAN": [{"atom": "N#1", "neighbours_Å": {"N#2": 1.129, "Al#3": 2.278}, "angle_between_them_°": 105, "principal_axes": [{"axis": "-0.76 -0.41 -0.51", "force_constant_eV/Å²": 113.2, "own_wavenumber_cm⁻¹": 1482, "quartiles_cm⁻¹": [210, 530, 2120]}, {"axis": "-0.32 -0.45 0.83", "force_constant_eV/Å²": 4.62, "own_wavenumber_cm⁻¹": 300, "quartiles_cm⁻¹": [240, 300, 310]}, {"axis": "-0.57 0.80 0.21", "force_constant_eV/Å²": 4.12, "own_wavenumber_cm⁻¹": 283, "quartiles_cm⁻¹": [250, 280, 290]}]}], "bonds_by_method_Å": {"N#1–N#2": {"r²SCAN": 1.129, "HSE06": 1.11, "PBEsol": 1.145, "RPBE": 1.147}}, "host_crystal": {"primitive_cell_Å": ["3.1071 0.0000 0.0000", "-1.5536 2.6908 0.0000", "0.0000 0.0000 4.9789"], "supercell_matrices": {"72 sites": [[-3, -1, -1], [3, 1, -1], [0, -3, 1]]}}, "run_times": ["r²SCAN relaxation, force constants and local modes, in VASP, in the small cell (73 atoms): 827 s on 16 vCPUs (AMD EPYC).", "HSE06 relaxation and displacements, in VASP, in the small cell (73 atoms): 1,145 s on 16 vCPUs (AMD EPYC).", "PBEsol relaxation and displacements, in VASP, in the small cell (73 atoms): 236 s on 16 vCPUs (AMD EPYC).", "RPBE relaxation and displacements, in VASP, in the small cell (73 atoms): 250 s on 16 vCPUs (Intel Xeon).", "r²SCAN single point at another spin, in VASP, in the small cell (73 atoms): 85 s on 16 vCPUs (Intel Xeon)."]}